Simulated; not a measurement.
{"subject": "Diffusion of F along the Σ3 (111)[1-10] symmetric tilt boundary of Cu (fcc)", "series": ["Solutes and the host's own atoms diffusing along the Σ3 (111)[1-10] symmetric tilt boundary of Cu (fcc), in which the moving element changes", "Diffusion of F along grain boundaries of Cu (fcc), in which the boundary changes", "Diffusion of F along the Σ3 (111)[1-10] symmetric tilt boundary of metals, in which the host changes"], "method": "Plane-wave PAW r²SCAN, at a cutoff of 570 eV, with no spin–orbit coupling, zero-point energy, tunnelling or entropy. The periodic cell has 144 sites and one defect, 8.8 Å from its images. Its size is fixed, as are the atoms at its second boundary, 12.4 Å away. The perfect crystal's cell has 108 sites, and meshes that are about as dense. A learned potential proposed the defect's forms and the hops between them, some of several atoms at once, within about 4.5 Å of the boundary. An optimiser of ours then relaxed on r²SCAN's forces the forms that might be lowest, and the forms and saddles of the lowest routes, aiming at 0.03 eV/Å, on 6 k-points and with a Gaussian smearing of 0.25 eV. Those runs had no spin. It passed by those of the host's hops that the potential, corrected by the case's DFT results, put about 0.3 eV or more under their route's top. Hops in which atoms pass from site to site in a ring round the cell were left out. Each relaxed hop was traced from end to end, in steps that move no atom by more than about 1 Å, so a short one may have no points but its ends and its top. No frequencies were calculated. Each energy is a single point on 35 k-points, with a search for lower electronic states, extrapolated from a smearing of 0.15 eV. There the program solves a few k-points and interpolates to the rest, and the search's trials take a coarser mesh. The other methods are such single points on r²SCAN's deciding structures, on 35 k-points, scaled to their own volume of Cu: PBEsol (510 eV, lengths × 0.9964) and RPBE (510 eV, lengths × 1.0269). Lengths, charges and moments are r²SCAN's. A route is a chain of hops that carries F on without end, at least partly along the named direction, and its migration barrier is its highest point over that defect's lowest form. A guest and its vacancy or extra atom travel together, within about half the cell's width, so routes on which they part are left out. Each activation energy counts from the lowest state in its own cell, so where the boundary binds the mover it can have a higher one than the crystal and still carry more. An activation energy adds the cost of forming that defect from the lowest state of F in the same cell, with the host's atoms taken from or given to the perfect crystal.", "known_errors": "In random cases without a gap, a second search, twice as hard and on another potential, changed the easiest direction's value by 0.03 eV on average (2% of the mean value), and by over 0.1 eV in 4 of 32, and the other direction's by 0.02 eV on average (1% of the mean value), and by over 0.1 eV in 3 of 32. In tests, mostly of metals' grain boundaries, a new search in a cell of about twice the area changed the easiest direction's value by 0.15 eV on average (8% of the mean value), and by over 0.1 eV in 7 of 12, and the other direction's by 0.13 eV on average (6% of the mean value), and by over 0.1 eV in 3 of 11. One ordered boundary or interface at 0 K isn't a real one, which is more disordered and has many routes.", "lab_check": "This sort missed its lab check, of activation energies in metals. Differences between guests in one metal were off by 0.41 eV, or 148% of their measured size. Differences between metals' self-diffusion were off by 0.50 eV, or 54% of their measured size. Most guests' measurements are of the triple product, which includes segregation, and were compared with the route's top over the guest in the perfect crystal. The median of three of our higher-energy boundaries stood for a polycrystal. Each was taken in its easiest direction, though a real polycrystal needs the harder ones too.", "clean_boundary": {"method": "r²SCAN", "crystal": "fcc", "sigma": 3, "disorientation_deg": 60.0, "energy_J_m2": 0.024, "excess_volume_A": -0.0, "work_of_separation_J_m2": 3.15, "roomiest_hole_radius_A": 1.79, "roomiest_hole_radius_in_the_bulk_A": 1.79, "repeat_in_coincidence_cells": 1, "found_by": "A search of 3,379 trials on interatomic potentials, ranked by the learned PET-MAD, varied the grains' slide, the boundary's number of atoms and its repeat, at the crystal's composition. r²SCAN relaxed the lowest candidates, and this is the lowest of those that ended soundly, or the simplest that ties with it."}, "in_the_perfect_crystal": [{"defect": "F on a site", "searched": {"PET-MAD": {"starts": 5, "forms": 1}, "r²SCAN": {"forms": 1}}, "forms": [{"form": "A", "F": {"neighbours_A": {"Cu": [2.23, 2.36, 2.4, 2.41, 2.45, 2.55, 2.61, 2.7, 2.73, 2.75, 2.78, 2.89]}, "next_atom_beyond_those_A": 3.32, "Voronoi_volume_A3": 11.7, "from_the_nearest_Cu_site_A": 0.36, "Bader_charge_e": -0.75}, "over_the_lowest_form_eV": {"r²SCAN": 0.0}}], "lowest_form_over_the_lowest_state_of_F_here_eV": {"r²SCAN": 0.0, "PBEsol": 0.0, "RPBE": 0.0}}, {"defect": "F in place of Cu, with one Cu vacancy", "searched": {"PET-MAD": {"starts": 20, "forms": 7, "paths": 67}, "r²SCAN": {"forms": 2, "paths": 1, "further_tops_looked_at": 2}}, "forms": [{"form": "A", "F": {"neighbours_A": {"Cu": [2.17, 2.17, 2.18, 2.18]}, "next_atom_beyond_those_A": 2.86, "Voronoi_volume_A3": 13.8, "from_the_nearest_Cu_site_A": 1.26, "Bader_charge_e": -0.76}, "emptiest_Cu_site_before_it_was_emptied": {"neighbours_A": {"Cu": [2.53, 2.53, 2.53, 2.53, 2.53, 2.53, 2.53, 2.53, 2.53, 2.53, 2.53, 2.53]}, "next_atom_beyond_those_A": 3.58, "Voronoi_volume_A3": 11.4}, "nearest_atom_to_that_site_now_A": 1.27, "F_to_that_A": 1.27, "over_the_lowest_form_eV": {"r²SCAN": 0.0}}, {"form": "B", "F": {"neighbours_A": {"Cu": [2.22, 2.24, 2.35, 2.46, 2.48, 2.57, 2.65, 2.69, 2.7]}, "next_atom_beyond_those_A": 2.8, "Voronoi_volume_A3": 11.7, "from_the_nearest_Cu_site_A": 0.42, "Bader_charge_e": -0.76}, "emptiest_Cu_site_before_it_was_emptied": {"neighbours_A": {"Cu": [2.53, 2.53, 2.53, 2.53, 2.53, 2.53, 2.53, 2.53, 2.53, 2.53, 2.53, 2.53]}, "next_atom_beyond_those_A": 3.58, "Voronoi_volume_A3": 11.4}, "nearest_atom_to_that_site_now_A": 2.46, "F_to_that_A": 4.62, "over_the_lowest_form_eV": {"r²SCAN": 0.69}}], "lowest_form_over_the_lowest_state_of_F_here_eV": {"r²SCAN": 0.45, "PBEsol": 0.59, "RPBE": 0.4}, "main_hops": [{"hop": 1, "between_forms": ["A", "B"], "atoms_that_move_A": [["Cu", 2.44], ["F", 1.36]], "F_at_the_top": {"neighbours_A": {"Cu": [2.08, 2.16, 2.25, 2.45, 2.47, 2.63]}, "next_atom_beyond_those_A": 2.83, "Voronoi_volume_A3": 12.4, "Bader_charge_e": -0.76}, "top_over_its_two_ends_eV": {"r²SCAN": [1.04, 0.35]}, "top_over_the_lowest_form_eV": {"r²SCAN": 1.04}}], "lowest_route_in_any_direction": {"hops_in_a_repeat": 6, "repeat_A": 2.53, "highest_hop": 1, "migration_barrier_eV": {"r²SCAN": 1.04, "PBEsol": 1.06, "RPBE": 0.91}}}, {"defect": "F as an interstitial", "searched": {"PET-MAD": {"starts": 23, "forms": 2, "paths": 8}, "r²SCAN": {"forms": 2, "paths": 1}}, "forms": [{"form": "A", "F": {"neighbours_A": {"Cu": [2.05, 2.06, 2.06, 2.06, 2.06, 2.06]}, "next_atom_beyond_those_A": 3.12, "Voronoi_volume_A3": 8.6, "Bader_charge_e": -0.8}, "over_the_lowest_form_eV": {"r²SCAN": 0.0}}, {"form": "B", "F": {"neighbours_A": {"Cu": [1.92, 1.92, 1.93, 1.93]}, "next_atom_beyond_those_A": 2.99, "Voronoi_volume_A3": 9.8, "Bader_charge_e": -0.76}, "over_the_lowest_form_eV": {"r²SCAN": 0.01}}], "lowest_form_over_the_lowest_state_of_F_here_eV": {"r²SCAN": 0.9, "PBEsol": 1.0, "RPBE": 0.87}, "main_hops": [{"hop": 1, "between_forms": ["B", "A"], "atoms_that_move_A": [["F", 1.56]], "F_at_the_top": {"neighbours_A": {"Cu": [1.91, 1.92, 1.92]}, "next_atom_beyond_those_A": 2.33, "Voronoi_volume_A3": 9.3, "Bader_charge_e": -0.78}, "top_over_its_two_ends_eV": {"r²SCAN": [0.2, 0.21]}, "top_over_the_lowest_form_eV": {"r²SCAN": 0.21}}], "lowest_route_in_any_direction": {"hops_in_a_repeat": 2, "repeat_A": 2.53, "highest_hop": 1, "migration_barrier_eV": {"r²SCAN": 0.21, "PBEsol": 0.21, "RPBE": 0.16}}}], "at_the_boundary": [{"defect": "F on a site", "searched": {"PET-MAD": {"starts": 15, "forms": 3}, "r²SCAN": {"forms": 3}}, "forms": [{"form": "A", "F": {"height_A": 1.91, "neighbours_A": {"Cu": [2.24, 2.25, 2.29, 2.54, 2.56, 2.58, 2.6, 2.62, 2.62, 2.85, 2.88, 2.88]}, "next_atom_beyond_those_A": 3.34, "Voronoi_volume_A3": 11.7, "from_the_nearest_Cu_site_A": 0.42, "Bader_charge_e": -0.75}, "over_the_lowest_form_eV": {"r²SCAN": 0.0}}, {"form": "B", "F": {"height_A": 0.2, "neighbours_A": {"Cu": [2.25, 2.25, 2.42, 2.42, 2.43, 2.58, 2.58, 2.73, 2.74, 2.74, 2.87, 2.87]}, "next_atom_beyond_those_A": 3.24, "Voronoi_volume_A3": 11.7, "from_the_nearest_Cu_site_A": 0.4, "Bader_charge_e": -0.75}, "over_the_lowest_form_eV": {"r²SCAN": 0.01}}, {"form": "C", "F": {"height_A": 4.12, "neighbours_A": {"Cu": [2.23, 2.36, 2.38, 2.43, 2.45, 2.56, 2.6, 2.7, 2.72, 2.76, 2.78, 2.89]}, "next_atom_beyond_those_A": 3.33, "Voronoi_volume_A3": 11.7, "from_the_nearest_Cu_site_A": 0.35, "Bader_charge_e": -0.75}, "over_the_lowest_form_eV": {"r²SCAN": 0.04}}], "lowest_form_over_the_lowest_state_of_F_here_eV": {"r²SCAN": 0.0, "PBEsol": 0.0, "RPBE": 0.0}}, {"defect": "F in place of Cu, with one Cu vacancy", "searched": {"PET-MAD": {"starts": 59, "forms": 26, "paths": 123}, "r²SCAN": {"forms": 6, "paths": 2, "further_tops_looked_at": 3}}, "forms": [{"form": "A", "F": {"height_A": 0.0, "neighbours_A": {"Cu": [2.14, 2.14, 2.17, 2.23]}, "next_atom_beyond_those_A": 2.9, "Voronoi_volume_A3": 13.8, "from_the_nearest_Cu_site_A": 1.25, "Bader_charge_e": -0.76}, "emptiest_Cu_site_before_it_was_emptied": {"height_A": 0.0, "neighbours_A": {"Cu": [2.53, 2.53, 2.53, 2.53, 2.53, 2.53, 2.53, 2.53, 2.53, 2.53, 2.53, 2.53]}, "next_atom_beyond_those_A": 3.58, "Voronoi_volume_A3": 11.4}, "nearest_atom_to_that_site_now_A": 1.28, "F_to_that_A": 1.28, "over_the_lowest_form_eV": {"r²SCAN": 0.0}}, {"form": "B", "F": {"height_A": 2.06, "neighbours_A": {"Cu": [2.15, 2.17, 2.19, 2.2]}, "next_atom_beyond_those_A": 2.87, "Voronoi_volume_A3": 13.8, "from_the_nearest_Cu_site_A": 1.25, "Bader_charge_e": -0.76}, "emptiest_Cu_site_before_it_was_emptied": {"height_A": 2.07, "neighbours_A": {"Cu": [2.53, 2.53, 2.53, 2.53, 2.53, 2.53, 2.53, 2.53, 2.53, 2.53, 2.53, 2.53]}, "next_atom_beyond_those_A": 3.57, "Voronoi_volume_A3": 11.4}, "nearest_atom_to_that_site_now_A": 1.28, "F_to_that_A": 1.28, "over_the_lowest_form_eV": {"r²SCAN": 0.01}}, {"form": "C", "F": {"height_A": 3.09, "neighbours_A": {"Cu": [2.17, 2.17, 2.17, 2.18]}, "next_atom_beyond_those_A": 2.87, "Voronoi_volume_A3": 13.8, "from_the_nearest_Cu_site_A": 1.26, "Bader_charge_e": -0.76}, "emptiest_Cu_site_before_it_was_emptied": {"height_A": 4.13, "neighbours_A": {"Cu": [2.53, 2.53, 2.53, 2.53, 2.53, 2.53, 2.53, 2.53, 2.53, 2.53, 2.53, 2.53]}, "next_atom_beyond_those_A": 3.57, "Voronoi_volume_A3": 11.4}, "nearest_atom_to_that_site_now_A": 1.27, "F_to_that_A": 1.27, "over_the_lowest_form_eV": {"r²SCAN": 0.02}}], "lowest_form_over_the_lowest_state_of_F_here_eV": {"r²SCAN": 0.45, "PBEsol": 0.6, "RPBE": 0.39}, "main_hops": [{"hop": 1, "between_forms": ["A", "one that isn't listed"], "atoms_that_move_A": [["Cu", 2.45], ["F", 1.27]], "F_at_the_top": {"height_A": 0.0, "neighbours_A": {"Cu": [2.09, 2.15, 2.15, 2.39, 2.42]}, "next_atom_beyond_those_A": 2.88, "Voronoi_volume_A3": 12.5, "Bader_charge_e": -0.76}, "top_over_the_lowest_form_eV": {"r²SCAN": 0.93}}, {"hop": 2, "between_forms": ["A", "A"], "atoms_that_move_A": [["Cu", 2.67], ["F", 1.09]], "F_at_the_top": {"height_A": 0.01, "neighbours_A": {"Cu": [1.97, 2.23, 2.43, 2.45, 2.58, 2.6]}, "next_atom_beyond_those_A": 2.73, "Voronoi_volume_A3": 12.4, "Bader_charge_e": -0.76}, "top_over_its_two_ends_eV": {"r²SCAN": [0.96, 0.96]}, "top_over_the_lowest_form_eV": {"r²SCAN": 0.96}}], "lowest_route_along_[1-10]": {"hops_in_a_repeat": 3, "repeat_A": {"[1-10]": 1.26, "[11-2]": 2.19}, "highest_hop": 2, "migration_barrier_eV": {"r²SCAN": 0.96, "PBEsol": 0.97, "RPBE": 0.82}}, "lowest_route_along_[11-2]": {"hops_in_a_repeat": 3, "repeat_A": {"[1-10]": 1.26, "[11-2]": 2.19}, "highest_hop": 2, "migration_barrier_eV": {"r²SCAN": 0.96, "PBEsol": 0.97, "RPBE": 0.82}}}, {"defect": "F as an interstitial", "searched": {"PET-MAD": {"starts": 44, "forms": 6, "paths": 47}, "r²SCAN": {"forms": 2, "paths": 1, "further_tops_looked_at": 4}}, "forms": [{"form": "A", "F": {"height_A": 0.92, "neighbours_A": {"Cu": [2.02, 2.03, 2.03, 2.09, 2.09, 2.09]}, "next_atom_beyond_those_A": 3.05, "Voronoi_volume_A3": 8.7, "Bader_charge_e": -0.8}, "over_the_lowest_form_eV": {"r²SCAN": 0.0}}, {"form": "B", "F": {"height_A": 1.47, "neighbours_A": {"Cu": [1.92, 1.93, 1.93, 1.93]}, "next_atom_beyond_those_A": 2.96, "Voronoi_volume_A3": 9.8, "Bader_charge_e": -0.76}, "over_the_lowest_form_eV": {"r²SCAN": 0.1}}], "lowest_form_over_the_lowest_state_of_F_here_eV": {"r²SCAN": 0.82, "PBEsol": 0.92, "RPBE": 0.82}, "main_hops": [{"hop": 1, "between_forms": ["A", "B"], "atoms_that_move_A": [["F", 1.59]], "F_at_the_top": {"height_A": 1.24, "neighbours_A": {"Cu": [1.9, 1.93, 1.93]}, "next_atom_beyond_those_A": 2.31, "Voronoi_volume_A3": 9.3, "Bader_charge_e": -0.78}, "top_over_its_two_ends_eV": {"r²SCAN": [0.26, 0.16]}, "top_over_the_lowest_form_eV": {"r²SCAN": 0.26}}], "lowest_route_along_[1-10]": {"hops_in_a_repeat": 2, "repeat_A": {"[1-10]": 1.26, "[11-2]": 2.19}, "highest_hop": 1, "migration_barrier_eV": {"r²SCAN": 0.26, "PBEsol": 0.25, "RPBE": 0.2}}, "lowest_route_along_[11-2]": {"hops_in_a_repeat": 2, "repeat_A": {"[1-10]": 1.26, "[11-2]": 2.19}, "highest_hop": 1, "migration_barrier_eV": {"r²SCAN": 0.26, "PBEsol": 0.25, "RPBE": 0.2}}}], "result": {"in the perfect crystal": {"carried_in_r²SCAN_by": "F as an interstitial", "activation_energy_eV": {"r²SCAN": 1.11, "PBEsol": 1.21, "RPBE": 1.04}}, "along [1-10]": {"carried_in_r²SCAN_by": "F as an interstitial", "activation_energy_eV": {"r²SCAN": 1.08, "PBEsol": 1.18, "RPBE": 1.02}}, "along [11-2]": {"carried_in_r²SCAN_by": "F as an interstitial", "activation_energy_eV": {"r²SCAN": 1.08, "PBEsol": 1.18, "RPBE": 1.02}}, "segregation_energy_eV_negative_if_bound": {"r²SCAN": 0.0, "PBEsol": 0.01, "RPBE": 0.0}, "easiest_top_over_the_lowest_state_in_the_perfect_crystal_eV": {"r²SCAN": 1.08, "PBEsol": 1.18, "RPBE": 1.01}, "easiest_direction_less_the_perfect_crystal_eV": {"r²SCAN": -0.02, "PBEsol": -0.03, "RPBE": -0.02}, "agreement": "In r²SCAN, PBEsol and RPBE the difference is within 0.05 eV of zero.", "with_the_segregation_energy_counted": {"about": "That difference plus the segregation energy is the change in the activation energy of the flux of F, while it's dilute and in equilibrium with the perfect crystal. A strongly bound one soon fills its sites, and then gains less.", "easiest_direction_less_the_perfect_crystal_eV": {"r²SCAN": -0.02, "PBEsol": -0.03, "RPBE": -0.02}, "agreement": "In r²SCAN, PBEsol and RPBE the difference is within 0.05 eV of zero."}, "log10_rates": {"about": "The common logarithm of (kT/h) exp(−E/kT), per second, with that activation energy as E. The prefactor is assumed, and entropies and correlation are left out, so it may be off by a few powers of ten.", "at_100_C": {"easiest direction": {"r²SCAN": -1.7, "PBEsol": -3.0, "RPBE": -0.9, "spread": 2.1}, "perfect crystal": {"r²SCAN": -2.1, "PBEsol": -3.5, "RPBE": -1.2, "spread": 2.3}}, "at_400_C": {"easiest direction": {"r²SCAN": 5.1, "PBEsol": 4.3, "RPBE": 5.5, "spread": 1.2}, "perfect crystal": {"r²SCAN": 4.8, "PBEsol": 4.1, "RPBE": 5.4, "spread": 1.3}}}}, "structures": {"of": "F as an interstitial, at the boundary, relaxed in r²SCAN", "cell_A": [[7.5851, -4.3793, 0.0], [7.5851, 4.3793, 0.0], [0.0, 0.0, 24.7719]], "boundary_at_z_A": 12.39, "symbols": "Cu Cu Cu Cu Cu Cu Cu Cu Cu Cu Cu Cu Cu Cu Cu Cu Cu Cu Cu Cu Cu Cu Cu Cu Cu Cu Cu Cu Cu Cu Cu Cu Cu Cu Cu Cu Cu Cu Cu Cu Cu Cu Cu Cu Cu Cu Cu Cu Cu Cu Cu Cu Cu Cu Cu Cu Cu Cu Cu Cu Cu Cu Cu Cu Cu Cu Cu Cu Cu Cu Cu Cu Cu Cu Cu Cu Cu Cu Cu Cu Cu Cu Cu Cu Cu Cu Cu Cu Cu Cu Cu Cu Cu Cu Cu Cu Cu Cu Cu Cu Cu Cu Cu Cu Cu Cu Cu Cu Cu Cu Cu Cu Cu Cu Cu Cu Cu Cu Cu Cu Cu Cu Cu Cu Cu Cu Cu Cu Cu Cu Cu Cu Cu Cu Cu Cu Cu Cu Cu Cu Cu Cu Cu Cu F", "lowest_form_A": [[1.26, 0.0, 0.0], [3.79, -0.0, 0.0], [5.06, 2.19, 0.0], [5.06, -2.19, 0.0], [6.32, -0.0, 0.0], [7.58, 2.19, 0.0], [7.58, -2.19, 0.0], [8.85, 0.0, 0.0], [10.11, 2.19, 0.0], [10.11, -2.19, 0.0], [11.38, -0.0, 0.0], [13.91, -0.0, 0.0], [1.26, 1.46, 2.06], [2.53, 0.73, 4.11], [1.26, 0.0, 6.16], [1.24, 1.49, 8.2], [2.38, 0.66, 10.14], [1.26, 0.01, 12.39], [2.52, 0.74, 14.52], [1.26, 1.47, 16.57], [1.26, 0.0, 18.62], [2.52, 0.73, 20.67], [1.26, 1.46, 22.72], [3.79, 1.46, 2.06], [5.05, 0.73, 4.11], [3.79, -0.0, 6.15], [3.79, 1.46, 8.2], [5.19, 0.66, 10.14], [3.78, -0.22, 12.59], [5.05, 0.73, 14.52], [3.79, 1.46, 16.57], [3.79, 0.0, 18.62], [5.05, 0.73, 20.67], [3.79, 1.46, 22.72], [5.06, 3.65, 2.06], [6.32, 2.92, 4.11], [5.06, 2.19, 6.15], [5.08, 3.66, 8.2], [6.32, 2.93, 10.32], [5.24, 2.31, 12.59], [6.37, 2.95, 14.55], [5.06, 3.65, 16.57], [5.05, 2.19, 18.62], [6.32, 2.92, 20.66], [5.06, 3.65, 22.72], [5.06, -0.73, 2.06], [6.32, -1.46, 4.11], [5.05, -2.2, 6.16], [5.04, -0.76, 8.2], [6.32, -1.48, 10.31], [5.05, -2.23, 12.4], [6.29, -1.45, 14.48], [5.05, -0.73, 16.57], [5.05, -2.19, 18.61], [6.32, -1.46, 20.66], [5.05, -0.73, 22.72], [6.32, 1.46, 2.06], [7.58, 0.73, 4.11], [6.31, 0.0, 6.16], [6.34, 1.48, 8.2], [7.6, 0.74, 10.31], [6.3, 0.01, 12.39], [7.56, 0.75, 14.48], [6.32, 1.47, 16.57], [6.31, 0.0, 18.61], [7.58, 0.73, 20.66], [6.32, 1.46, 22.72], [7.58, 3.65, 2.06], [8.85, 2.92, 4.11], [7.59, 2.2, 6.17], [7.6, 3.66, 8.24], [8.84, 2.9, 10.31], [7.62, 2.21, 12.4], [8.87, 2.93, 14.47], [7.6, 3.66, 16.56], [7.59, 2.19, 18.61], [8.85, 2.92, 20.66], [7.58, 3.65, 22.71], [7.58, -0.73, 2.06], [8.84, -1.46, 4.11], [7.57, -2.18, 6.16], [7.56, -0.72, 8.24], [8.84, -1.45, 10.31], [7.52, -2.17, 12.4], [8.79, -1.42, 14.55], [7.56, -0.72, 16.56], [7.58, -2.18, 18.61], [8.84, -1.46, 20.66], [7.58, -0.73, 22.71], [8.85, 1.46, 2.06], [10.11, 0.73, 4.11], [8.84, 0.0, 6.16], [8.84, 1.46, 8.23], [10.09, 0.75, 10.31], [8.8, 0.04, 12.4], [10.1, 0.71, 14.48], [8.84, 1.46, 16.53], [8.84, 0.0, 18.61], [10.11, 0.73, 20.66], [8.85, 1.46, 22.72], [10.11, 3.65, 2.06], [11.38, 2.92, 4.11], [10.11, 2.18, 6.16], [10.12, 3.62, 8.2], [11.37, 2.92, 10.32], [10.09, 2.15, 12.4], [11.37, 2.86, 14.55], [10.11, 3.65, 16.57], [10.11, 2.18, 18.6], [11.37, 2.92, 20.66], [10.11, 3.65, 22.72], [10.11, -0.73, 2.06], [11.38, -1.46, 4.11], [10.11, -2.19, 6.15], [10.08, -0.72, 8.2], [11.37, -1.3, 10.14], [9.9, -2.07, 12.59], [11.37, -1.45, 14.52], [10.1, -0.73, 16.57], [10.11, -2.19, 18.62], [11.37, -1.46, 20.67], [10.11, -0.73, 22.72], [11.38, 1.46, 2.06], [12.64, 0.73, 4.11], [11.37, -0.0, 6.16], [11.37, 1.44, 8.24], [12.65, 0.75, 10.31], [11.36, -0.0, 12.39], [12.64, 0.71, 14.47], [11.37, 1.44, 16.56], [11.37, -0.0, 18.62], [12.64, 0.73, 20.66], [11.38, 1.46, 22.71], [13.9, 1.46, 2.06], [15.17, 0.73, 4.11], [13.91, 0.0, 6.17], [13.9, 1.46, 8.23], [15.14, 0.74, 10.31], [13.93, 0.04, 12.4], [15.18, 0.75, 14.48], [13.9, 1.46, 16.53], [13.91, 0.01, 18.6], [15.17, 0.73, 20.66], [13.9, 1.46, 22.72], [3.78, 1.46, 11.47]], "top_of_the_easiest_route_A": [[1.26, 0.0, 0.0], [3.79, 0.0, 0.0], [5.06, 2.19, 0.0], [5.06, -2.19, 0.0], [6.32, 0.0, 0.0], [7.58, 2.19, 0.0], [7.58, -2.19, 0.0], [8.85, 0.0, 0.0], [10.11, 2.19, 0.0], [10.11, -2.19, 0.0], [11.38, 0.0, 0.0], [13.91, 0.0, 0.0], [1.25, 1.46, 2.06], [2.51, 0.72, 4.11], [1.25, 0.0, 6.18], [1.24, 1.47, 8.25], [2.48, 0.72, 10.29], [1.3, 0.04, 12.4], [2.56, 0.76, 14.49], [1.29, 1.49, 16.55], [1.29, 0.02, 18.62], [2.54, 0.74, 20.67], [1.27, 1.47, 22.72], [3.78, 1.46, 2.05], [5.04, 0.72, 4.1], [3.76, -0.01, 6.14], [3.76, 1.45, 8.19], [5.15, 0.43, 10.07], [3.8, -0.04, 12.46], [5.07, 0.7, 14.57], [3.81, 1.48, 16.58], [3.81, 0.01, 18.62], [5.07, 0.74, 20.67], [3.8, 1.47, 22.72], [5.05, 3.65, 2.05], [6.3, 2.92, 4.1], [5.03, 2.18, 6.15], [5.05, 3.65, 8.19], [6.37, 2.96, 10.28], [5.24, 2.31, 12.86], [6.43, 3.0, 14.65], [5.07, 3.67, 16.6], [5.07, 2.2, 18.63], [6.33, 2.93, 20.68], [5.06, 3.66, 22.72], [5.05, -0.73, 2.06], [6.31, -1.47, 4.11], [5.03, -2.23, 6.14], [5.02, -0.82, 8.13], [6.34, -1.55, 10.32], [5.07, -2.18, 12.4], [6.33, -1.46, 14.48], [5.08, -0.74, 16.58], [5.07, -2.19, 18.61], [6.33, -1.45, 20.66], [5.06, -0.73, 22.72], [6.31, 1.46, 2.05], [7.56, 0.73, 4.1], [6.29, -0.0, 6.15], [6.3, 1.47, 8.19], [7.56, 0.74, 10.32], [6.33, 0.0, 12.41], [7.58, 0.77, 14.47], [6.34, 1.47, 16.6], [6.33, 0.01, 18.62], [7.59, 0.74, 20.67], [6.32, 1.46, 22.72], [7.58, 3.65, 2.06], [8.84, 2.92, 4.12], [7.56, 2.19, 6.16], [7.58, 3.66, 8.22], [8.83, 2.94, 10.32], [7.63, 2.23, 12.41], [8.9, 2.96, 14.49], [7.64, 3.69, 16.6], [7.6, 2.21, 18.63], [8.86, 2.93, 20.67], [7.59, 3.66, 22.72], [7.58, -0.73, 2.05], [8.83, -1.46, 4.11], [7.56, -2.19, 6.18], [7.52, -0.72, 8.24], [8.79, -1.45, 10.32], [7.59, -2.16, 12.41], [8.84, -1.41, 14.5], [7.59, -0.71, 16.54], [7.6, -2.17, 18.6], [8.85, -1.45, 20.66], [7.59, -0.72, 22.72], [8.84, 1.46, 2.06], [10.09, 0.73, 4.11], [8.79, 0.01, 6.14], [8.8, 1.48, 8.23], [10.03, 0.81, 10.32], [8.84, 0.04, 12.4], [10.11, 0.76, 14.48], [8.85, 1.49, 16.54], [8.85, 0.02, 18.61], [10.12, 0.74, 20.66], [8.85, 1.47, 22.72], [10.11, 3.65, 2.06], [11.36, 2.91, 4.11], [10.09, 2.18, 6.18], [10.1, 3.64, 8.25], [11.34, 2.89, 10.32], [10.12, 2.21, 12.41], [11.4, 2.91, 14.5], [10.15, 3.67, 16.55], [10.12, 2.2, 18.6], [11.38, 2.93, 20.66], [10.12, 3.66, 22.72], [10.1, -0.73, 2.06], [11.36, -1.46, 4.1], [10.08, -2.19, 6.14], [10.0, -0.7, 8.12], [11.15, -1.2, 10.05], [10.06, -2.13, 12.46], [11.34, -1.41, 14.57], [10.11, -0.7, 16.58], [10.13, -2.17, 18.62], [11.38, -1.45, 20.67], [10.12, -0.72, 22.72], [11.37, 1.46, 2.05], [12.63, 0.72, 4.1], [11.35, -0.01, 6.14], [11.34, 1.42, 8.25], [12.63, 0.73, 10.32], [11.37, 0.04, 12.41], [12.66, 0.72, 14.47], [11.39, 1.46, 16.54], [11.38, 0.02, 18.62], [12.65, 0.74, 20.67], [11.38, 1.46, 22.72], [13.9, 1.46, 2.06], [15.16, 0.73, 4.12], [13.89, -0.01, 6.16], [13.89, 1.43, 8.23], [15.17, 0.72, 10.32], [13.95, 0.05, 12.41], [15.22, 0.77, 14.49], [13.92, 1.46, 16.54], [13.92, 0.02, 18.63], [15.18, 0.74, 20.67], [13.91, 1.46, 22.72], [4.51, 1.9, 11.15]]}, "run_times": ["search for forms and paths on the learned potential PET-MAD, 16 runs (107 to 145 atoms): 1 to 386 s each on 8 vCPUs (AMD EPYC, Intel Xeon).", "search for forms and paths on the learned potential PET-MAD, 2 runs (143 to 145 atoms): 1,084 to 1,135 s each on 16 vCPUs (AMD EPYC, Intel Xeon).", "force constants on the learned potential PET-MAD, from which DFT's optimiser starts, 9 runs (143 to 145 atoms): 34 to 103 s each on 8 vCPUs (AMD EPYC, Intel Xeon).", "r²SCAN relaxations of forms, paths and saddles in the DFT code, 11 runs (143 to 145 atoms): 11 to 76 s each on one H100.", "r²SCAN single point, with a search for lower electronic states, in the DFT code, 19 runs (107 to 145 atoms): 37 to 71 s each on one H100.", "PBEsol stresses of the perfect crystal, for its lattice, in the DFT code (1 atoms): 4 s on 16 vCPUs (AMD EPYC).", "PBEsol single point, with a search for lower electronic states, in the DFT code, 15 runs (107 to 145 atoms): 23 to 37 s each on one H100.", "RPBE stresses of the perfect crystal, for its lattice, in the DFT code (1 atoms): 5 s on 16 vCPUs (AMD EPYC).", "RPBE single point, with a search for lower electronic states, in the DFT code, 15 runs (107 to 145 atoms): 25 to 36 s each on one H100.", "r²SCAN relaxations of forms, paths and saddles in the DFT code, 7 runs (107 to 109 atoms): 217 to 659 s each on 8 vCPUs (AMD EPYC 9755, Intel Xeon).", "r²SCAN single point, with a search for lower electronic states, in the DFT code (108 atoms): 474 s on 16 vCPUs (AMD EPYC).", "PBEsol single point, with a search for lower electronic states, in the DFT code (108 atoms): 281 s on 16 vCPUs (AMD EPYC).", "RPBE single point, with a search for lower electronic states, in the DFT code (108 atoms): 298 s on 16 vCPUs (AMD EPYC)."]}